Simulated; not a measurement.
{"reaction": "NiCl2 + AlH(CH3)2 → NiHCl + Al(CH3)2Cl", "what": "Exchange of ligands in the gas: Cl on Ni changes places with H on the Al of AlH(CH3)2.", "about": "One reaction of two uncharged molecules in the gas. The first is a precursor for atomic layer or chemical vapour deposition, a fragment of one or the product of its earlier exchanges, and the other a co-reactant, etchant, by-product or radical that it may meet. Such reactions run where doses overlap, and are only analogues of those on a surface. The reaction was listed by rule, so the same pair may react faster in another way, and its molecules may never have been made. Each is taken as a monomer, though some, such as BH3 and many of Al's, dimerise. Formulas show which atoms are joined, and no multiple bonds.", "method": {"program": "PySCF 2.15.1, in Gaussian basis sets with density fitting. Elements beyond Kr have scalar-relativistic core potentials, and lighter ones no relativity.", "search": "The learned potential OrbMol-v2 searched each molecule's shapes, conformers and spins. It sought the path from random guesses with the bonds half made, and by drawing the free molecules together, and followed each saddle down on both sides. Isomers of one complex are taken to interconvert freely.", "structures": "The lowest few forms of each molecule and the lowest path's saddles were relaxed in ωB97X-D3(BJ), in def2-TZVP with def2-SVP on C and H. So were that path's intermediates, and the reactants' complex and the deepest one where the potential binds them by over 34 kJ/mol, in one whole spin. That functional also gave the harmonic vibrations (by finite differences), the dipoles, the Mayer bond orders and the Hirshfeld charges, whose free atoms are spherical, spin-restricted Hartree–Fock ones.", "energies": "Single points on those structures in def2-TZVPD, with no counterpoise correction. ωB97M-V is the main method, and each molecule has the spin that is lowest in it. Open shells are unrestricted, and so is a singlet saddle, pair's complex or molecule with a partly filled d shell, where ωB97X-D3(BJ) finds that lower. Those states were tested for stability only in that functional, from which the others start. The d⁰ molecules of Cr, Ru and Os were tested too, unless a doubt says otherwise, but are taken as open shells only where all four functionals prefer that by 8 kJ/mol or more, since exact exchange favours it. Other singlet molecules are restricted and untested. r²SCAN has no exact exchange, and usually puts barriers too low. Spin–orbit coupling is left out, but for the levels of free O, OH and halogen atoms, which are from separate first-order PBE0 runs in our DFT code.", "CCSD(T)": "On restricted Hartree–Fock orbitals with a frozen core, in def2-TZVPP, plus MP2's change on going to def2-QZVPP. It isn't extrapolated to a complete basis. Transition metals' outer s and p shells, and the d shells of Ga to Br and In to I, are correlated in these valence bases with no counterpoise correction, which overbinds their saddles and complexes (by up to 26 kJ/mol, or 39%, in a few tests in MP2).", "thermal_terms": "Ideal gases at 1 bar, of rigid rotors with unscaled harmonic vibrations, each in one conformer. The entropy of modes under about 100 cm⁻¹ is damped by Grimme's formula. All the methods share these terms.", "rates": "Transition-state theory from the free reactants over each saddle, with Eckart's tunnelling. That is in series with their meeting, as hard spheres 5 Å across, and with the products' parting, by detailed balance with such a meeting (or for a single product, with its falling apart at kT/h). They're forward rates, in the limit of high pressure, with any complex in a steady state. An error of 10 kJ/mol changes one eightfold at 300 °C. The shared entropies' error can be tenfold too, and isn't in the spread."}, "known_errors": ["Against measurements on small molecules, ωB97M-V missed three of our five marks. Its reaction enthalpies are off by 7 kJ/mol on average (8%) in 27 cases with no transition metal, which passed, and by 20 (24%) in 14 with one, which missed. Its 16 rates of abstraction are off threefold on average, which passed. Its 12 other rates are off twentyfold, and their changes between like cases by 106%, which missed. The worst are its only two of transition metals: Ti(NMe2)4 with NH3 is ten million times too slow, for no known reason, and Fe(CO)4 with H2, which changes spin, 20,000 times too fast. Its 20 activation energies are off by 7 kJ/mol (42%), which missed. In that order CCSD(T), which lacks that Ti case, is off by 6%, 16%, elevenfold, eightfold and 21%. Four more cases have no calculated rate. Nearly all the rates are of silanes and germanes, and none is of Mo, W, Ru, Rh or Ir, nor of an exchange between centres, a silylation, an addition to an oxo or a transfer of O.", "In 47 random cases with a rate, most of them small, a separate search from other random starts gave one over ten times higher in 1 (2%), by 300,000 times, and over ten times lower in 2.", "DFT refines only the potential's lowest saddle for a stage, unless that fails. "], "molecules": {"NiCl2": {"spin": "triplet", "reacting_bonds": ["Ni–Cl 2.07 Å, order 1.15"], "charges_e": ["Ni +0.41"], "dipole_D": 0.01, "symmetry_number": 2}, "AlH(CH3)2": {"spin": "singlet", "reacting_bonds": ["Al–H 1.59 Å, order 0.94"], "charges_e": ["Al +0.55"], "dipole_D": 0.75, "symmetry_number": 2}, "NiHCl": {"spin": "triplet", "other_spins_over_it_kJ_mol": {"singlet, as one determinant that mixes spins (⟨S²⟩ is 0.75 in ωB97M-V), so the pure spin's gap can be twice this": {"ωB97M-V": 43.7, "PW6B95-D3(BJ)": 40.1, "PBE0-D3(BJ)": 46.0, "r²SCAN-D4": 38.9}}, "reacting_bonds": ["Ni–H 1.52 Å, order 0.96"], "charges_e": ["Ni +0.42"], "dipole_D": 2.62, "symmetry_number": 1}, "Al(CH3)2Cl": {"spin": "singlet", "reacting_bonds": ["Al–Cl 2.11 Å, order 1.14"], "charges_e": ["Al +0.58"], "dipole_D": 2.18, "symmetry_number": 2}}, "reaction_enthalpy_at_298_K_kJ_mol": {"ωB97M-V": -30.8, "PW6B95-D3(BJ)": -23.8, "PBE0-D3(BJ)": -27.0, "r²SCAN-D4": -17.3, "CCSD(T)": -24.6, "range": "13.5 kJ/mol, 55% of their mean size", "signs": "agree"}, "of_which_zero_point_kJ_mol": -2.0, "reaction_entropy_at_298_K_J_mol_K": 16.0, "ωB97M-V_reaction_free_energy_at_1_bar_kJ_mol": {"100 °C": -37.2, "200 °C": -39.4, "300 °C": -41.7, "400 °C": -44.0}, "paths": [{"whole_spin": "triplet", "tries": 64, "path": "The lowest found. A lower one may exist.", "stages": [{"no_barrier": "On the potential the free reactants can fall together into an intermediate with both the old and the new bonds with no barrier. ωB97X-D3(BJ) single points at 24 places on that approach, from +1 to -194 kJ/mol over those molecules in their lowest spins, show none over 4 kJ/mol, though one between two of them wouldn't show, and that functional and basis tend to bind more than ωB97M-V does."}, {"no_barrier": "On the potential the free products can fall together into an intermediate with both the old and the new bonds with no barrier. ωB97X-D3(BJ) single points at 21 places on that approach, from +4 to -167 kJ/mol over those molecules in their lowest spins, show none over 4 kJ/mol, though one between two of them wouldn't show, and that functional and basis tend to bind more than ωB97M-V does."}], "lowest_complexes_found": [{"what": "the products' complex", "enthalpy_over_the_free_reactants_at_298_K_kJ_mol": {"ωB97M-V": -177.2, "PW6B95-D3(BJ)": -173.2, "PBE0-D3(BJ)": -176.8, "r²SCAN-D4": -173.7, "range": "4.0 kJ/mol, 2% of their mean size", "signs": "agree"}, "entropy_at_298_K_J_mol_K": -151.2, "parting": ["Ni–Cl 2.27 Å, order 0.58", "Al–H 4.32 Å, order 0.00"], "forming": ["Ni–H 1.52 Å, order 0.98", "Al–Cl 2.30 Å, order 0.60"], "other_bonds_between_the_two": ["Cl–Al 2.30 Å, order 0.60"], "charge_on_the_first_reactants_atoms_e": 0.06, "spin_on_them": 1.85}, {"what": "an intermediate with both the old and the new bonds", "enthalpy_over_the_free_reactants_at_298_K_kJ_mol": {"ωB97M-V": -162.5, "PW6B95-D3(BJ)": -164.3, "PBE0-D3(BJ)": -168.5, "r²SCAN-D4": -170.7, "range": "8.2 kJ/mol, 5% of their mean size", "signs": "agree"}, "entropy_at_298_K_J_mol_K": -142.9, "parting": ["Ni–Cl 2.25 Å, order 0.64", "Al–H 1.76 Å, order 0.42"], "forming": ["Ni–H 1.62 Å, order 0.55", "Al–Cl 2.31 Å, order 0.56"], "other_bonds_between_the_two": ["Ni–Al 2.69 Å, order 0.25"], "charge_on_the_first_reactants_atoms_e": -0.01, "spin_on_them": 1.88}, {"what": "the reactants' complex", "enthalpy_over_the_free_reactants_at_298_K_kJ_mol": {"ωB97M-V": -115.8, "PW6B95-D3(BJ)": -117.9, "PBE0-D3(BJ)": -121.4, "r²SCAN-D4": -123.2, "range": "7.4 kJ/mol, 6% of their mean size", "signs": "agree"}, "entropy_at_298_K_J_mol_K": -154.4, "parting": ["Ni–Cl 2.24 Å, order 0.64", "Al–H 1.58 Å, order 0.95"], "forming": ["Ni–H 3.44 Å, order 0.00", "Al–Cl 2.29 Å, order 0.59"], "other_bonds_between_the_two": ["Ni–Al 2.65 Å, order 0.17", "Ni–C 2.07 Å, order 0.65"], "charge_on_the_first_reactants_atoms_e": -0.01, "spin_on_them": 1.89}]}], "rates": {"no_saddle": "The methods enter only by the reaction's free energy, so their agreement says nothing of the rate's error.", "°C": [100, 200, 300, 400], "log10_rate_constant_cm3_per_molecule_and_s": {"hard spheres": [-9.5, -9.4, -9.4, -9.3]}, "ωB97M-V_log10_chance_per_collision": [0.0, 0.0, 0.0, 0.0], "ωB97M-V_limited_at_300_°C_by": "the reactants' meeting, so this is only a ceiling, and the need to line up can make the real rate far lower"}, "doubts": ["Some of these results are doubtful; see the notes after them."], "notes_on_the_results": {"doubts": ["CCSD(T) is unsure for NiHCl, whose T1 diagnostic is 0.046.", "At 100 °C and 1 bar a complex's free energy in ωB97M-V is 84 kJ/mol under both the free reactants' and the products'. So once collisions have cooled it the pair can be held there, and the products may come far more slowly than this rate, which counts only free reactants."]}, "run_times": ["search over shapes, conformers and spins, with the learned potential OrbMol-v2, 4 runs (3 to 10 atoms): 10 to 28 s each on 4 vCPUs (AMD EPYC, Intel Xeon).", "ωB97X-D3(BJ) relaxations and vibrations, and single points in four functionals, in PySCF, 2 runs (3 atoms): 128 to 596 s each on 16 vCPUs (AMD EPYC).", "ωB97X-D3(BJ) relaxations and vibrations, and single points in four functionals, in PySCF, 2 runs (10 atoms): 106 to 141 s each on 4 vCPUs (AMD EPYC).", "search for a reaction's path, with the learned potential OrbMol-v2 (13 atoms): 231 s on 16 vCPUs (AMD EPYC).", "ωB97X-D3(BJ) single points along a path, in PySCF, 2 runs (13 atoms): 4,092 to 4,242 s each on 8 vCPUs (Intel Xeon).", "ωB97X-D3(BJ) relaxation of a complex, its vibrations, and single points in four functionals, in PySCF, 3 runs (13 atoms): 1,327 to 3,738 s each on 8 vCPUs (AMD EPYC).", "CCSD(T) in a triple-zeta basis, and MP2 in that and a quadruple-zeta one, in PySCF, 2 runs (3 to 10 atoms): 167 to 410 s each on 8 vCPUs (AMD EPYC).", "CCSD(T) in a triple-zeta basis, and MP2 in that and a quadruple-zeta one, in PySCF, 2 runs (3 to 10 atoms): 158 to 214 s each on 4 vCPUs (AMD EPYC, Intel Xeon)."]}